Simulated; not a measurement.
{"formula": "Sr6IrZn2", "space_group": "P2_1/c", "property": "magnetic ground state among collinear orders", "method": {"name": "r²SCAN", "program": "dft", "known_error": "On metals with no moment on V to Ni or in an f shell in our tests, it told rightly whether a magnet has a net moment or is an antiferromagnet in 4 of 7, gave moments to 7 of 18 that have no magnetic order, and made weak magnets' moments several times too large. Its competing phases and elements may have used any of our builds. Put on one zero, their energies agreed within 0.13 meV per atom in nine of ten, but about one magnetic run in fifty ended in another state."}, "notes": ["The moments are spins alone, and a site's is that within a sphere whose radius is about 0.4 of its atom's shortest bond.", "The values with spin–orbit coupling rest on a further run, with no atom moved and the spins started along c. All the others leave it out."], "caution": "Some of these results are doubtful; see the notes after them.", "values": {"magnetic_order": "ferromagnetic", "kind_of_order_is_decided_in_this_method": true, "net_moment_μB_per_formula_unit": 0.33, "magnetisation_T": 0.011, "site_moments_μB": {"Ir": 0.04, "Zn": 0.07}, "spin_polarisation_at_fermi_level_percent": -3, "with_spin_orbit": {"net_spin_moment_μB_per_formula_unit": 0.15}, "without_it_on_the_same_k_points": {"net_spin_moment_μB_per_formula_unit": 0.15}, "list_of_orders": [{"order": "parallel spins", "energy_meV_per_magnetic_atom": -8.6}, {"order": "no moments", "energy_meV_per_magnetic_atom": 0}]}, "structure": {"cell": {"a": 7.42, "b": 8.487, "c": 13.434, "beta": 123.74}, "sites": [["Sr", "4e", 0.1106, 0.034, 0.2431], ["Sr", "4e", 0.2178, 0.6936, 0.0614], ["Sr", "4e", 0.389, 0.1665, 0.0629], ["Ir", "2a", 0, 0, 0], ["Zn", "4e", 0.2954, 0.1137, 0.7431]], "relaxed_in": "r²SCAN", "starting_structure": "a guess, made by putting other elements into a known structure and scaling its cell"}, "ground_state": {"method": "r²SCAN", "program": "dft", "energy_above_hull_meV_per_atom": 66}, "notes_on_the_results": {"notes": ["By their coarse meshes of k-points, the list's energies can be several meV off.", "The polarisation is averaged over about 0.1 eV, and is negative since it favours the minority spin.", "DFT often gives a metal weak moments that the real one lacks, so this one's may not be real.", "This is the lowest state found from eight collinear starts. The list's distances and energies, per Ir or Zn atom, are from rougher runs with fewer k-points, on the structure relaxed from parallel spins. With the two compared states relaxed and with the full k-points, the best other state lies 7.5 meV per Ir or Zn atom higher.", "Its states at the Fermi level have no value with spin–orbit coupling, since the ground state and the further runs with it and without it don't all have the same net moment, which may or may not be the coupling's doing."]}}